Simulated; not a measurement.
{"reaction": "GeCl4 + SiCl3 → GeCl3 + SiCl4", "what": "Abstraction in the gas: SiCl3 takes Cl from Ge.", "about": "One reaction of two uncharged molecules in the gas. The first is a precursor for atomic layer or chemical vapour deposition, a fragment of one or the product of its earlier exchanges, and the other a co-reactant, etchant, by-product or radical that it may meet. Such reactions run where doses overlap, and are only analogues of those on a surface. The reaction was listed by rule, so the same pair may react faster in another way, and its molecules may never have been made. Each is taken as a monomer, though some, such as BH3 and many of Al's, dimerise. Formulas show which atoms are joined, and no multiple bonds.", "method": {"program": "PySCF 2.15.1, in Gaussian basis sets with density fitting. Elements beyond Kr have scalar-relativistic core potentials, and lighter ones no relativity.", "search": "The learned potential OrbMol-v2 searched each molecule's shapes, conformers and spins. It sought the path from random guesses with the bonds half made, and by drawing the free molecules together, and followed each saddle down on both sides. Isomers of one complex are taken to interconvert freely.", "structures": "The lowest few forms of each molecule and the lowest path's saddles were relaxed in ωB97X-D3(BJ), in def2-TZVP with def2-SVP on C and H. So were that path's intermediates, and the reactants' complex and the deepest one where the potential binds them by over 34 kJ/mol, in one whole spin. That functional also gave the harmonic vibrations (by finite differences), the dipoles, the Mayer bond orders and the Hirshfeld charges, whose free atoms are spherical, spin-restricted Hartree–Fock ones.", "energies": "Single points on those structures in def2-TZVPD, with no counterpoise correction. ωB97M-V is the main method, and each molecule has the spin that is lowest in it. Open shells are unrestricted, and so is a singlet saddle, pair's complex or molecule with a partly filled d shell, where ωB97X-D3(BJ) finds that lower. Those states were tested for stability only in that functional, from which the others start. The d⁰ molecules of Cr, Ru and Os were tested too, unless a doubt says otherwise, but are taken as open shells only where all four functionals prefer that by 8 kJ/mol or more, since exact exchange favours it. Other singlet molecules are restricted and untested. r²SCAN has no exact exchange, and usually puts barriers too low. Spin–orbit coupling is left out, but for the levels of free O, OH and halogen atoms, which are from separate first-order PBE0 runs in our DFT code.", "CCSD(T)": "On restricted Hartree–Fock orbitals with a frozen core, in def2-TZVPP, plus MP2's change on going to def2-QZVPP. It isn't extrapolated to a complete basis. Transition metals' outer s and p shells, and the d shells of Ga to Br and In to I, are correlated in these valence bases with no counterpoise correction, which overbinds their saddles and complexes (by up to 26 kJ/mol, or 39%, in a few tests in MP2).", "thermal_terms": "Ideal gases at 1 bar, of rigid rotors with unscaled harmonic vibrations, each in one conformer. The entropy of modes under about 100 cm⁻¹ is damped by Grimme's formula. All the methods share these terms.", "rates": "Transition-state theory from the free reactants over each saddle, with Eckart's tunnelling. That is in series with their meeting, as hard spheres 5 Å across, and with the products' parting, by detailed balance with such a meeting (or for a single product, with its falling apart at kT/h). They're forward rates, in the limit of high pressure, with any complex in a steady state. An error of 10 kJ/mol changes one eightfold at 300 °C. The shared entropies' error can be tenfold too, and isn't in the spread."}, "known_errors": ["Against measurements on small molecules, ωB97M-V missed three of our five marks. Its reaction enthalpies are off by 7 kJ/mol on average (8%) in 27 cases with no transition metal, which passed, and by 20 (24%) in 14 with one, which missed. Its 16 rates of abstraction are off threefold on average, which passed. Its 12 other rates are off twentyfold, and their changes between like cases by 106%, which missed. The worst are its only two of transition metals: Ti(NMe2)4 with NH3 is ten million times too slow, for no known reason, and Fe(CO)4 with H2, which changes spin, 20,000 times too fast. Its 20 activation energies are off by 7 kJ/mol (42%), which missed. In that order CCSD(T), which lacks that Ti case, is off by 6%, 16%, elevenfold, eightfold and 21%. Four more cases have no calculated rate. Nearly all the rates are of silanes and germanes, and none is of Mo, W, Ru, Rh or Ir, nor of an exchange between centres, a silylation, an addition to an oxo or a transfer of O.", "In 47 random cases with a rate, most of them small, a separate search from other random starts gave one over ten times higher in 1 (2%), by 300,000 times, and over ten times lower in 2.", "DFT refines only the potential's lowest saddle for a stage, unless that fails. "], "molecules": {"GeCl4": {"spin": "singlet", "reacting_bonds": ["Ge–Cl 2.11 Å, order 1.12"], "charges_e": ["Ge +0.42"], "dipole_D": 0.0, "symmetry_number": 12}, "SiCl3": {"spin": "doublet", "dipole_D": 0.59, "symmetry_number": 3}, "GeCl3": {"spin": "doublet", "dipole_D": 1.22, "symmetry_number": 3}, "SiCl4": {"spin": "singlet", "reacting_bonds": ["Si–Cl 2.02 Å, order 1.25"], "charges_e": ["Si +0.34"], "dipole_D": 0.01, "symmetry_number": 12}}, "reaction_enthalpy_at_298_K_kJ_mol": {"ωB97M-V": -83.4, "PW6B95-D3(BJ)": -77.3, "PBE0-D3(BJ)": -70.9, "r²SCAN-D4": -71.8, "CCSD(T)": -68.8, "range": "14.6 kJ/mol, 20% of their mean size", "signs": "agree"}, "of_which_zero_point_kJ_mol": 0.9, "reaction_entropy_at_298_K_J_mol_K": -1.0, "ωB97M-V_reaction_free_energy_at_1_bar_kJ_mol": {"100 °C": -83.0, "200 °C": -82.9, "300 °C": -82.8, "400 °C": -82.7}, "paths": [{"whole_spin": "doublet", "tries": 192, "path": "The lowest found. A lower one may exist.", "stages": [{"saddle_between": "the reactants' complex and the products' complex, by descents in DFT", "imaginary_mode_cm-1": "350i", "enthalpy_over_the_free_reactants_at_298_K_kJ_mol": {"ωB97M-V": 26.9, "PW6B95-D3(BJ)": 14.7, "PBE0-D3(BJ)": 11.6, "r²SCAN-D4": 6.2, "CCSD(T)": 33.6, "range": "27.4 kJ/mol, 147% of their mean size", "signs": "agree"}, "of_which_zero_point_kJ_mol": -0.9, "entropy_at_298_K_J_mol_K": -136.2, "parting": ["Ge–Cl 2.27 Å, order 0.74"], "forming": ["Si–Cl 2.47 Å, order 0.49"], "charge_on_the_first_reactants_atoms_e": -0.04, "spin_on_them": 0.44, "structure_Å": "Cl 0.00 0.00 0.00; Ge 0.34 2.22 0.38; Cl -1.33 3.03 1.39; Cl 2.08 2.48 1.56; Cl 0.59 3.23 -1.47; Cl 0.78 -2.99 -1.98; Si -0.38 -2.41 -0.42; Cl -2.34 -2.69 -0.87; Cl 0.12 -3.46 1.24"}]}], "rates": {"°C": [100, 200, 300, 400], "log10_rate_constant_cm3_per_molecule_and_s": {"ωB97M-V": [-17.5, -16.7, -16.2, -15.8], "PW6B95-D3(BJ)": [-15.8, -15.4, -15.1, -14.9], "PBE0-D3(BJ)": [-15.3, -15.0, -14.8, -14.7], "r²SCAN-D4": [-14.6, -14.4, -14.3, -14.2], "CCSD(T)": [-18.4, -17.5, -16.8, -16.4], "range": [3.8, 3.1, 2.5, 2.2]}, "ωB97M-V_log10_chance_per_collision": [-7.9, -7.1, -6.7, -6.4], "ωB97M-V_limited_at_300_°C_by": "a saddle", "ωB97M-V_tunnelling_factor_at_the_highest_saddle": [1.1, 1.1, 1.0, 1.0]}, "run_times": ["search over shapes, conformers and spins, with the learned potential OrbMol-v2, 4 runs (4 to 5 atoms): 10 to 14 s each on 4 vCPUs (AMD EPYC, Intel Xeon).", "ωB97X-D3(BJ) relaxations and vibrations, and single points in four functionals, in PySCF, 3 runs (4 to 5 atoms): 105 to 189 s each on 8 vCPUs (AMD EPYC).", "ωB97X-D3(BJ) relaxations and vibrations, and single points in four functionals, in PySCF (4 atoms): 217 s on 4 vCPUs (AMD EPYC).", "search for a reaction's path, with the learned potential OrbMol-v2, 2 runs (9 atoms): 151 to 259 s each on 16 vCPUs (AMD EPYC).", "ωB97X-D3(BJ) saddle search and vibrations, and single points in four functionals, in PySCF (9 atoms): 5,329 s on 16 vCPUs (AMD EPYC).", "CCSD(T) in a triple-zeta basis, and MP2 in that and a quadruple-zeta one, in PySCF (9 atoms): 12,396 s on 32 vCPUs (AMD EPYC).", "CCSD(T) in a triple-zeta basis, and MP2 in that and a quadruple-zeta one, in PySCF, 4 runs (4 to 5 atoms): 164 to 482 s each on 8 vCPUs (AMD EPYC)."]}